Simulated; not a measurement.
{"series": "Reactions with SiH2I2 in the gas: exchange of ligands, by its Si–I, at a precursor's F", "what_changes": "the precursor, which may be a fragment of one or the product of its earlier exchanges, and may never have been made", "about": "These values are gathered from the members' own records, and the series may have further members that aren't given here. A pair of members is compared in the methods that have both. The methods disagree on it if two put it in opposite orders, each by more than any stated margin, and it's otherwise too close to tell if one is within that margin. Signs are counted likewise. A percentage is null where the mean size is within the margin. Agreement between methods doesn't show that they're right.", "quantities": [{"quantity": "the reaction's enthalpy at 298 K, in kJ/mol", "methods_and_checks": ["Single points in def2-TZVPD in PySCF, on ωB97X-D3(BJ) structures (or in a few cases ωB97X-V's) that the learned potential OrbMol-v2 proposed, with harmonic thermal terms. Each is one reaction of free molecules in the gas, which was listed by rule, and the pair may react faster in another way. Against measurements on small molecules, ωB97M-V missed three of our five marks. Its reaction enthalpies are off by 7 kJ/mol on average (8%) in 27 cases with no transition metal, which passed, and by 20 (24%) in 14 with one, which missed. Its 16 rates of abstraction are off threefold on average, which passed. Its 12 other rates are off twentyfold, and their changes between like cases by 106%, which missed. The worst are its only two of transition metals: Ti(NMe2)4 with NH3 is ten million times too slow, for no known reason, and Fe(CO)4 with H2, which changes spin, 20,000 times too fast. Its 20 activation energies are off by 7 kJ/mol (42%), which missed. In that order CCSD(T), which lacks that Ti case, is off by 6%, 16%, elevenfold, eightfold and 21%. Four more cases have no calculated rate. Nearly all the rates are of silanes and germanes, and none is of Mo, W, Ru, Rh or Ir, nor of an exchange between centres, a silylation, an addition to an oxo or a transfer of O."], "members": [{"member": "AlF3 + SiH2I2 → AlF2I + SiH2FI", "note": "Its own record has doubts.", "ωB97M-V": -20.3, "PW6B95-D3(BJ)": -17.1, "PBE0-D3(BJ)": -15.1, "r²SCAN-D4": -19.4}, {"member": "GaF3 + SiH2I2 → GaF2I + SiH2FI", "note": "Its own record has doubts.", "ωB97M-V": -106.2, "PW6B95-D3(BJ)": -104.4, "PBE0-D3(BJ)": -99.2, "r²SCAN-D4": -105.5}, {"member": "HfF4 + SiH2I2 → HfF3I + SiH2FI", "ωB97M-V": -16.6, "PW6B95-D3(BJ)": -15.4, "PBE0-D3(BJ)": -10.6, "r²SCAN-D4": -16.3}, {"member": "InF3 + SiH2I2 → InF2I + SiH2FI", "ωB97M-V": -150.6, "PW6B95-D3(BJ)": -150.8, "PBE0-D3(BJ)": -144.7, "r²SCAN-D4": -149.4}, {"member": "IrF6 + SiH2I2 → IrF5I + SiH2FI (IrF6 as a quartet) (IrF5I as a quartet)", "note": "Its own record has doubts.", "ωB97M-V": -130.0, "PW6B95-D3(BJ)": -133.2, "PBE0-D3(BJ)": -118.0, "r²SCAN-D4": -121.8}, {"member": "MoF5 + SiH2I2 → MoF4I + SiH2FI", "ωB97M-V": -58.2, "PW6B95-D3(BJ)": -66.5, "PBE0-D3(BJ)": -57.5, "r²SCAN-D4": -62.6}, {"member": "MoF6 + SiH2I2 → MoF5I + SiH2FI", "ωB97M-V": -5.7, "PW6B95-D3(BJ)": -24.2, "PBE0-D3(BJ)": -14.2, "r²SCAN-D4": -19.2}, {"member": "MoO2F2 + SiH2I2 → MoO2FI + SiH2FI", "ωB97M-V": -50.7, "PW6B95-D3(BJ)": -55.6, "PBE0-D3(BJ)": -48.7, "r²SCAN-D4": -51.5}, {"member": "MoOF4 + SiH2I2 → MoOF3I + SiH2FI", "note": "Its own record has doubts.", "ωB97M-V": -26.5, "PW6B95-D3(BJ)": -35.5, "PBE0-D3(BJ)": -27.1, "r²SCAN-D4": -29.5}, {"member": "NbF5 + SiH2I2 → NbF4I + SiH2FI", "ωB97M-V": -8.0, "PW6B95-D3(BJ)": -15.0, "PBE0-D3(BJ)": -7.3, "r²SCAN-D4": -13.4}, {"member": "PtF6 + SiH2I2 → PtF5I + SiH2FI (PtF6 as a triplet) (PtF5I as a triplet)", "note": "Its own record has doubts.", "ωB97M-V": -275.5, "PW6B95-D3(BJ)": -248.9, "PBE0-D3(BJ)": -230.3, "r²SCAN-D4": -204.6}, {"member": "ReF6 + SiH2I2 → ReF5I + SiH2FI", "note": "Its own record has doubts.", "ωB97M-V": -36.3, "PW6B95-D3(BJ)": -49.9, "PBE0-D3(BJ)": -40.9, "r²SCAN-D4": -46.1}, {"member": "RhF6 + SiH2I2 → RhF5I + SiH2FI (RhF6 as a quartet)", "note": "Its own record has doubts.", "ωB97M-V": -250.2, "PW6B95-D3(BJ)": -220.5, "PBE0-D3(BJ)": -195.9, "r²SCAN-D4": -139.6}, {"member": "RuF5 + SiH2I2 → RuF4I + SiH2FI (RuF5 as a quartet) (RuF4I as a quartet)", "ωB97M-V": -169.8, "PW6B95-D3(BJ)": -176.6, "PBE0-D3(BJ)": -162.8, "r²SCAN-D4": -161.3}, {"member": "RuOF4 + SiH2I2 → RuOF3I + SiH2FI", "ωB97M-V": -129.9, "PW6B95-D3(BJ)": -137.0, "PBE0-D3(BJ)": -125.6, "r²SCAN-D4": -124.1}, {"member": "SiF4 + SiH2I2 → SiF3I + SiH2FI", "ωB97M-V": 23.4, "PW6B95-D3(BJ)": 27.2, "PBE0-D3(BJ)": 28.7, "r²SCAN-D4": 25.8}, {"member": "TaF5 + SiH2I2 → TaF4I + SiH2FI", "ωB97M-V": -4.1, "PW6B95-D3(BJ)": -8.2, "PBE0-D3(BJ)": -1.4, "r²SCAN-D4": -6.2}, {"member": "TiF4 + SiH2I2 → TiF3I + SiH2FI", "ωB97M-V": -9.6, "PW6B95-D3(BJ)": -13.8, "PBE0-D3(BJ)": -6.8, "r²SCAN-D4": -15.6}, {"member": "WF6 + SiH2I2 → WF5I + SiH2FI", "ωB97M-V": 12.0, "PW6B95-D3(BJ)": -0.2, "PBE0-D3(BJ)": 7.6, "r²SCAN-D4": 2.9}, {"member": "WOF4 + SiH2I2 → WOF3I + SiH2FI", "ωB97M-V": -13.3, "PW6B95-D3(BJ)": -19.1, "PBE0-D3(BJ)": -12.2, "r²SCAN-D4": -15.0}, {"member": "ZrF4 + SiH2I2 → ZrF3I + SiH2FI", "ωB97M-V": -14.8, "PW6B95-D3(BJ)": -15.5, "PBE0-D3(BJ)": -10.3, "r²SCAN-D4": -16.8}], "agreement": {"margin": 4.0, "all methods": {"on_each_member's_sign": {"agree": 19, "disagree": 0, "too_close_to_tell": 2}, "on_each_pair's_order": {"agree": 184, "disagree": 6, "too_close_to_tell": 20}}, "PW6B95-D3(BJ) against ωB97M-V": {"on_each_member's_sign": {"agree": 20, "disagree": 0, "too_close_to_tell": 1}, "on_each_pair's_order": {"agree": 187, "disagree": 4, "too_close_to_tell": 19}, "mean_difference": -1.87, "mean_absolute_difference_as_percent_of_the_mean_size": 11.4, "mean_absolute_difference_in_changes_between_members_as_percent_of_their_mean_size": 12.6}, "PBE0-D3(BJ) against ωB97M-V": {"on_each_member's_sign": {"agree": 20, "disagree": 0, "too_close_to_tell": 1}, "on_each_pair's_order": {"agree": 190, "disagree": 0, "too_close_to_tell": 20}, "mean_difference": 7.08, "mean_absolute_difference_as_percent_of_the_mean_size": 12.2, "mean_absolute_difference_in_changes_between_members_as_percent_of_their_mean_size": 14.2}, "r²SCAN-D4 against ωB97M-V": {"on_each_member's_sign": {"agree": 20, "disagree": 0, "too_close_to_tell": 1}, "on_each_pair's_order": {"agree": 186, "disagree": 3, "too_close_to_tell": 21}, "mean_difference": 7.22, "mean_absolute_difference_as_percent_of_the_mean_size": 17.7, "mean_absolute_difference_in_changes_between_members_as_percent_of_their_mean_size": 24.4}}}, {"quantity": "the enthalpy of the fastest path's highest saddle over the free reactants at 298 K, in kJ/mol", "methods_and_checks": ["Single points in def2-TZVPD in PySCF, on ωB97X-D3(BJ) structures (or in a few cases ωB97X-V's) that the learned potential OrbMol-v2 proposed, with harmonic thermal terms. Each is one reaction of free molecules in the gas, which was listed by rule, and the pair may react faster in another way. Against measurements on small molecules, ωB97M-V missed three of our five marks. Its reaction enthalpies are off by 7 kJ/mol on average (8%) in 27 cases with no transition metal, which passed, and by 20 (24%) in 14 with one, which missed. Its 16 rates of abstraction are off threefold on average, which passed. Its 12 other rates are off twentyfold, and their changes between like cases by 106%, which missed. The worst are its only two of transition metals: Ti(NMe2)4 with NH3 is ten million times too slow, for no known reason, and Fe(CO)4 with H2, which changes spin, 20,000 times too fast. Its 20 activation energies are off by 7 kJ/mol (42%), which missed. In that order CCSD(T), which lacks that Ti case, is off by 6%, 16%, elevenfold, eightfold and 21%. Four more cases have no calculated rate. Nearly all the rates are of silanes and germanes, and none is of Mo, W, Ru, Rh or Ir, nor of an exchange between centres, a silylation, an addition to an oxo or a transfer of O."], "members": [{"member": "AlF3 + SiH2I2 → AlF2I + SiH2FI", "note": "Its own record has doubts.", "ωB97M-V": -9.3, "PW6B95-D3(BJ)": -15.5, "PBE0-D3(BJ)": -11.6, "r²SCAN-D4": -13.5}, {"member": "GaF3 + SiH2I2 → GaF2I + SiH2FI", "note": "Its own record has doubts.", "ωB97M-V": -43.1, "PW6B95-D3(BJ)": -47.4, "PBE0-D3(BJ)": -43.4, "r²SCAN-D4": -48.9}, {"member": "HfF4 + SiH2I2 → HfF3I + SiH2FI", "ωB97M-V": 31.0, "PW6B95-D3(BJ)": 27.2, "PBE0-D3(BJ)": 34.3, "r²SCAN-D4": 31.3}, {"member": "IrF6 + SiH2I2 → IrF5I + SiH2FI (IrF6 as a quartet) (IrF5I as a quartet)", "note": "Its own record has doubts.", "ωB97M-V": -76.8, "PW6B95-D3(BJ)": -51.3, "PBE0-D3(BJ)": -21.5, "r²SCAN-D4": 7.0}, {"member": "MoF5 + SiH2I2 → MoF4I + SiH2FI", "ωB97M-V": 10.3, "PW6B95-D3(BJ)": 1.6, "PBE0-D3(BJ)": 10.3, "r²SCAN-D4": 5.3}, {"member": "MoF6 + SiH2I2 → MoF5I + SiH2FI", "ωB97M-V": 94.9, "PW6B95-D3(BJ)": 75.8, "PBE0-D3(BJ)": 92.0, "r²SCAN-D4": 89.3}, {"member": "MoO2F2 + SiH2I2 → MoO2FI + SiH2FI", "ωB97M-V": 40.1, "PW6B95-D3(BJ)": 30.2, "PBE0-D3(BJ)": 38.2, "r²SCAN-D4": 39.5}, {"member": "MoOF4 + SiH2I2 → MoOF3I + SiH2FI", "note": "Its own record has doubts.", "ωB97M-V": 42.7, "PW6B95-D3(BJ)": 36.5, "PBE0-D3(BJ)": 44.1, "r²SCAN-D4": 46.6}, {"member": "NbF5 + SiH2I2 → NbF4I + SiH2FI", "ωB97M-V": 46.0, "PW6B95-D3(BJ)": 40.0, "PBE0-D3(BJ)": 49.3, "r²SCAN-D4": 46.8}, {"member": "PtF6 + SiH2I2 → PtF5I + SiH2FI (PtF6 as a triplet) (PtF5I as a triplet)", "note": "Its own record has doubts.", "ωB97M-V": -229.2, "PW6B95-D3(BJ)": -203.4, "PBE0-D3(BJ)": -167.0, "r²SCAN-D4": -131.9}, {"member": "ReF6 + SiH2I2 → ReF5I + SiH2FI", "note": "Its own record has doubts.", "ωB97M-V": 99.4, "PW6B95-D3(BJ)": 83.4, "PBE0-D3(BJ)": 97.6, "r²SCAN-D4": 94.6}, {"member": "RuOF4 + SiH2I2 → RuOF3I + SiH2FI", "ωB97M-V": 22.7, "PW6B95-D3(BJ)": 13.6, "PBE0-D3(BJ)": 23.1, "r²SCAN-D4": 14.3}, {"member": "SiF4 + SiH2I2 → SiF3I + SiH2FI", "ωB97M-V": 161.2, "PW6B95-D3(BJ)": 154.1, "PBE0-D3(BJ)": 158.8, "r²SCAN-D4": 158.7}, {"member": "TaF5 + SiH2I2 → TaF4I + SiH2FI", "ωB97M-V": 38.4, "PW6B95-D3(BJ)": 34.4, "PBE0-D3(BJ)": 43.4, "r²SCAN-D4": 41.5}, {"member": "TiF4 + SiH2I2 → TiF3I + SiH2FI", "ωB97M-V": 65.8, "PW6B95-D3(BJ)": 56.6, "PBE0-D3(BJ)": 64.5, "r²SCAN-D4": 58.7}, {"member": "WF6 + SiH2I2 → WF5I + SiH2FI", "ωB97M-V": 124.9, "PW6B95-D3(BJ)": 110.1, "PBE0-D3(BJ)": 123.1, "r²SCAN-D4": 119.4}, {"member": "WOF4 + SiH2I2 → WOF3I + SiH2FI", "ωB97M-V": 49.3, "PW6B95-D3(BJ)": 41.9, "PBE0-D3(BJ)": 51.0, "r²SCAN-D4": 51.8}, {"member": "ZrF4 + SiH2I2 → ZrF3I + SiH2FI", "ωB97M-V": 35.3, "PW6B95-D3(BJ)": 30.6, "PBE0-D3(BJ)": 37.2, "r²SCAN-D4": 34.1}], "agreement": {"margin": 4.0, "all methods": {"on_each_member's_sign": {"agree": 16, "disagree": 1, "too_close_to_tell": 1}, "on_each_pair's_order": {"agree": 141, "disagree": 2, "too_close_to_tell": 10}}, "PW6B95-D3(BJ) against ωB97M-V": {"on_each_member's_sign": {"agree": 17, "disagree": 0, "too_close_to_tell": 1}, "on_each_pair's_order": {"agree": 143, "disagree": 0, "too_close_to_tell": 10}, "mean_difference": -4.73, "mean_absolute_difference_as_percent_of_the_mean_size": 15.4, "mean_absolute_difference_in_changes_between_members_as_percent_of_their_mean_size": 12.5}, "PBE0-D3(BJ) against ωB97M-V": {"on_each_member's_sign": {"agree": 18, "disagree": 0}, "on_each_pair's_order": {"agree": 143, "disagree": 1, "too_close_to_tell": 9}, "mean_difference": 6.66, "mean_absolute_difference_as_percent_of_the_mean_size": 12.2, "mean_absolute_difference_in_changes_between_members_as_percent_of_their_mean_size": 16.5}, "r²SCAN-D4 against ωB97M-V": {"on_each_member's_sign": {"agree": 17, "disagree": 1}, "on_each_pair's_order": {"agree": 144, "disagree": 2, "too_close_to_tell": 7}, "mean_difference": 7.83, "mean_absolute_difference_as_percent_of_the_mean_size": 19.9, "mean_absolute_difference_in_changes_between_members_as_percent_of_their_mean_size": 26.3}}}]}